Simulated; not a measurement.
{"formula": "Mg3RhIn", "space_group": "Cmcm", "property": "orbital make-up of the electronic states", "method": {"name": "r²SCAN, with Löwdin's projections of the states", "program": "our DFT code", "known_error": "In our tests on 61 crystals, our DFT code and VASP agreed within 0.05 eV on a centre and 1 point on a share nine times in ten, but another choice of orbitals often changes a share by 10 to 60% of itself, and typically moves a centre by 0.1 eV, or by 0.3 for an early metal's d and 0.7 for a metal's p."}, "notes": ["Our DFT code projects the states on free atoms' orbitals, made orthogonal by Löwdin's method, and our own script averages over energy, so counts and shares are approximate.", "A shell's centre is the mean energy of the middle 80% of its filled states, over all its element's atoms, and its marks are the means around their 10% and 90% points. Its count includes its share of the bonds, so a formally empty shell has one too.", "Energies are from the Fermi level, and states are counted down to −12 eV, or −17 for In 5s and In 5p. A shell may have gaps between its marks, so its centre is a mean and needn't be a level. Weight in a distant band can pull a mark far out, and the centre too.", "Densities of states are of both spins, and are converged to about 5%, except beside narrow peaks and in dips. Those at the Fermi level are averaged over about 0.1 eV, so beside a steep edge they take in its tail.", "The rest of the states lies in shells that aren't named, such as most elements' outer s, or in no orbital, as between the atoms. Most metals' empty p shells aren't projected on, so their neighbours' counts and shares take in part of that weight.", "These states are calculated without spin–orbit coupling, which would split In 5p."], "values": {"filled_shells": {"Rh 4d": {"electrons_per_atom": 8.8, "centre_eV": -2.33, "lower_mark_eV": -3.4, "upper_mark_eV": -1.3}, "In 5s": {"electrons_per_atom": 1.5, "centre_eV": -5.94, "lower_mark_eV": -7.7, "upper_mark_eV": -2.2}, "In 5p": {"electrons_per_atom": 3.1, "centre_eV": -2.7, "lower_mark_eV": -5.1, "upper_mark_eV": -0.5}}, "states_at_the_fermi_level_per_eV_per_atom": 0.32, "mean_states_per_eV_per_atom_in_ranges_from_the_fermi_level": {"−1.5 to 0 eV": 0.43, "−0.3 to 0 eV": 0.29, "0 to 0.3 eV": 0.35, "0 to 1.5 eV": 0.33}, "shares_at_the_fermi_level_percent": {"In 5p": 40, "Rh 4d": 22, "In 5s": 2, "the rest": 36}, "states_at_the_fermi_level_per_eV_per_atom_of_its_element": {"Rh 4d": 0.35, "In 5s": 0.036, "In 5p": 0.66}}, "structure": {"cell": {"a": 4.441, "b": 9.87, "c": 8.891}, "sites": [["Mg", "4c", 0, 0.4204, 0.25], ["Mg", "8f", 0, 0.2987, 0.5893], ["Rh", "4c", 0, 0.145, 0.25], ["In", "4a", 0, 0, 0]], "relaxed_in": "r²SCAN", "starting_structure": "a guess, made by putting other elements into another crystal's structure, and relaxing or resizing it with learned potentials"}, "ground_state": {"method": "r²SCAN", "program": "our DFT code", "energy_above_hull_meV_per_atom": 0, "magnetic_order": "none"}, "notes_on_the_results": {"notes": ["Within 1.5 eV of the Fermi level the density of states, per eV and atom and averaged over about 0.1 eV, is highest (0.58) at the lower end of that range. Within 1.5 eV of the Fermi level it is lowest (0.26) at the upper end of that range."]}, "run_times": {"this_property": ["Our DFT code, r²SCAN single point with density of states (10 atoms, 324 k-points, 2,048-point k-mesh for the density of states): 27 s on 16 vCPUs (AMD EPYC)."]}}